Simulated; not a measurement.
{"material": "F-43m GaP(100) on Pnma LaScO₃(100)", "family": "junctions of semiconductors and insulators", "design": {"substrate": "LaScO3", "film": "GaP", "fit": 1}, "method": "One abrupt interface between two stoichiometric slabs in vacuum, at 0 K, with the film strained to the substrate. Indices are on the axes of each space group's standard setting. Each crystal was relaxed beforehand in r²SCAN+rVV10 in VASP. The learned potential PET-MAD ranked its faces and endings, and with D3 chose the arrangement, and but for magnetic metals and some other magnets set the film's thinning and inner displacements and each slab's far face, which DFT holds as they are. r²SCAN+rVV10 in our DFT code (PAW, 480 eV, dipole correction) relaxed up to 6 Å on each side of the interface, and the same atoms of each slab alone, for up to three pairs of endings. The values are those of the pair with the highest work of separation less the cost of its two cuts, which is the potential's less what the bare slabs gain in DFT. Band edges are those of the unstrained bulk crystals in HSE06, plus any spin–orbit shift from r²SCAN in VASP, lined up by the atoms' potentials in each slab's middle, and followed to the interface along any field there.", "check_against_measurements": {"summary": "The valence offsets were compared with published measurements on 103 pairs, whatever face was measured, and the conduction offsets on 40, many of them derived from measured gaps. They were 0.91 and 0.93 eV off (root mean square). Half of the valence offsets were within 0.38 eV, but 19 missed by over 1 eV, and the worst by 3.9 eV. Sorted afterwards, those with a face that is said to be made neutral by a partly filled plane, or with a warning of a field, did no better than predicting no change, and those with a gap of over 6 eV were about 1.2 eV off. The work and the dipole are unchecked. About a fifth of the library was added after this comparison: most of its magnets, ordered alloys and semimetals, every crystal of over 24 atoms, and those with Pr, Nd or a noble gas.", "properties": {"valence offset": {"bar": "missed, with a mean error in a change of 0.92 eV, against a bar of 0.35 and 1.76 for predicting no change", "least_change_taken_as_resolved": "0.95 eV"}, "conduction offset": {"bar": "missed, with a mean error in a change of 0.70 eV, against a bar of 0.35 and 1.42 for predicting no change", "least_change_taken_as_resolved": "0.95 eV"}}}, "known_limit": "Our DFT code often warns that a k-mesh, which is shifted off Γ, lacks the crystal's symmetry. For 107 bulk crystals with that warning, the HSE06 gaps were within 0.1 eV of VASP's. Its effect on the slabs is untested.", "warnings": ["Nothing tests how far the two crystals would react in time, or whether this interface could be grown. Other faces, endings or oxygen contents can give very different values."], "caution": "Some of these results are doubtful; see the notes after them.", "substrate": {"formula": "LaScO3", "space_group": "Pnma", "lattice_lengths_A": [5.786, 8.083, 5.672], "face": "(100)", "cells_in_the_ending": 1, "outer_planes_before_relaxing": "O₂, LaSc₂O at 1.1 Å, LaO at 1.4 Å, O₂ at 2.4 Å", "on_the_relaxed_bare_face": "each element's outermost atom lies at a depth of 0.0 Å for O, 0.7 Å for La and 0.9 Å for Sc", "hse06_gap_eV": 5.84, "r2scan_rvv10_gap_without_spin_orbit_coupling_eV": 4.51, "spin_orbit_coupling_included": true, "bare_ionisation_energy_eV": 6.97, "bare_electron_affinity_eV": 1.13}, "film": {"formula": "GaP", "space_group": "F-43m", "lattice_lengths_A": [5.434, 5.434, 5.434], "face": "(100)", "cells_in_the_ending": 2, "outer_planes_before_relaxing": "Ga, P₂ at 1.4 Å, Ga₂ at 2.7 Å", "on_the_relaxed_bare_face": "each element's outermost atom lies at a depth of 0.0 Å for Ga and 0.2 Å for P", "note": "The lattice lengths are the unstrained crystal's, and the bare levels the strained film's.", "hse06_gap_eV": 2.21, "r2scan_rvv10_gap_without_spin_orbit_coupling_eV": 1.79, "spin_orbit_coupling_included": true, "bare_ionisation_energy_eV": 5.39, "bare_electron_affinity_eV": 3.18}, "fit": "6 cells of GaP(100) on 2 of LaScO₃(100), with [010] along [001], in 91.7 Å² and 224 atoms; the film is strained by +4.4% and −0.8% in the plane and −1.5% along its normal", "values": {"valence_offset_eV": 3.03, "conduction_offset_eV": -0.59, "work_of_separation_J_per_m2": 1.01, "shortest_distance_across_A": 1.89, "interface_dipole_eV": 1.46, "alignment": "straddling (type I), with the lower conduction edge in GaP and the higher valence edge in GaP"}, "standard_errors": {}, "definitions": {"valence_offset_eV": "The film's valence edge less the substrate's.", "conduction_offset_eV": "The film's conduction edge less the substrate's.", "work_of_separation_J_per_m2": "The energy to part the interface into two relaxed slabs, with the film still strained.", "shortest_distance_across_A": "The shortest distance between an atom of the substrate and one of the film.", "interface_dipole_eV": "How far joining raises the film's levels against the substrate's, from where a common vacuum level puts them."}, "search": ["the learned potential PET-MAD, with D3's dispersion, relaxed 32 placings of 2 pairs of endings, and has a work of separation of 1.09 J/m² for this one", "LaScO₃ ends, before relaxing and in one cell of its face, in O₂, LaSc₂O at 1.1 Å, LaO at 1.4 Å, O₂ at 2.4 Å", "GaP(100) is made neutral by a partly filled outer plane, and ends, before relaxing and in 2 cells of its face, in Ga, P₂ at 1.4 Å, Ga₂ at 2.7 Å"], "other_endings": ["in the same DFT with GaP ending in P, Ga₂ at 1.4 Å, P₂ at 2.7 Å, which ranks 0.26 J/m² behind: valence offset +2.55 eV, conduction offset −1.07 eV, dipole +2.30 eV and work of separation 1.11 J/m², with a bare ionisation energy of 6.71 eV for GaP and P–O nearest across (its joined cell's furthest atom, of Ga, moved 1.30 Å; less sure, for states deep in a bare slab's gap, a rearranged joined cell and the start of a reaction or of mixing)"], "bonding": "shortest distance across 1.89 Å (Ga–O, the film's atom first); contacts within 1.17 times their covalent radii and 0.7 Å of both atoms' shortest: Ga–O 3.3 per nm² at 1.89–1.93 Å, P–La 3.3 per nm² at 3.11–3.43 Å, P–Sc 1.1 per nm² at 3.23 Å", "structure": {"cell_A": [[5.672, 0.0, 0.0], [0.0, 16.166, 0.0], [0.0, 0.0, 51.2]], "symbols": "O O La O Sc Sc O La O O O O La O Sc Sc O La O O O O La O Sc Sc O La O O O O La O Sc Sc O La O O O O La O Sc Sc O La O O O O La O Sc Sc O La O O O O La O Sc Sc O La O O O O La O Sc Sc O La O O O O La O Sc Sc O La O O O O La O Sc Sc O La O O O O La O Sc Sc O La O O O O La O Sc Sc O La O O O O La O Sc Sc O La O O O O La O Sc Sc O La O O Ga P P Ga Ga P P Ga Ga P P Ga Ga P P Ga Ga P P Ga Ga P P Ga Ga P P Ga Ga P P Ga Ga P P Ga Ga P P Ga Ga P P Ga Ga P P Ga Ga P P Ga Ga P P Ga Ga P P Ga Ga P P Ga Ga P P Ga Ga P P Ga Ga P P Ga Ga P P Ga Ga P P Ga", "substrate_atoms": 140, "positions_from_the_learned_potential_A": [[3.72, 3.93, 6.73], [3.72, 0.12, 6.73], [2.95, 6.07, 7.45], [0.51, 2.02, 7.37], [5.5, 0.1, 7.67], [5.5, 3.95, 7.67], [5.27, 6.06, 7.75], [2.81, 2.03, 7.76], [1.64, 4.44, 8.77], [1.64, 7.68, 8.77], [4.56, 3.64, 9.38], [4.56, 0.4, 9.39], [0.1, 6.06, 10.21], [2.28, 2.02, 10.28], [2.81, 0.01, 10.47], [2.81, 4.03, 10.48], [3.38, 6.06, 10.61], [5.62, 2.02, 10.79], [1.16, 4.47, 11.67], [1.16, 7.66, 11.67], [3.99, 3.61, 12.2], [3.99, 0.43, 12.2], [2.77, 6.06, 13.13], [0.56, 2.02, 13.2], [0.0, 0.0, 13.38], [0.0, 4.04, 13.38], [5.11, 6.06, 13.57], [2.9, 2.02, 13.64], [1.68, 4.47, 14.56], [1.68, 7.66, 14.56], [4.52, 3.61, 15.1], [4.52, 0.43, 15.1], [0.06, 6.06, 16.02], [2.27, 2.02, 16.09], [2.84, 0.0, 16.28], [2.84, 4.04, 16.28], [3.4, 6.06, 16.47], [5.61, 2.02, 16.53], [1.16, 4.47, 17.46], [1.16, 7.66, 17.46], [3.99, 3.61, 17.99], [3.99, 0.43, 17.99], [2.77, 6.06, 18.92], [0.56, 2.02, 18.98], [0.0, 0.0, 19.17], [0.0, 4.04, 19.17], [5.11, 6.06, 19.36], [2.9, 2.02, 19.42], [1.68, 4.47, 20.35], [1.68, 7.66, 20.35], [4.5, 3.67, 20.9], [4.5, 0.44, 20.87], [0.04, 6.1, 21.79], [2.3, 2.04, 21.82], [2.82, 0.02, 22.02], [2.83, 4.04, 22.11], [3.37, 6.04, 22.37], [5.65, 2.05, 22.22], [1.01, 4.37, 23.1], [1.16, 7.71, 23.29], [3.9, 3.58, 23.93], [3.81, 0.41, 23.9], [2.92, 6.13, 24.88], [0.52, 1.97, 24.63], [5.66, 16.09, 24.7], [0.05, 4.04, 24.8], [5.21, 6.03, 25.06], [2.72, 1.91, 25.38], [1.85, 4.13, 25.83], [2.0, 8.1, 25.97], [3.72, 12.01, 6.73], [3.72, 8.2, 6.73], [2.95, 14.15, 7.45], [0.51, 10.11, 7.37], [5.5, 8.18, 7.67], [5.5, 12.03, 7.67], [5.27, 14.15, 7.75], [2.81, 10.11, 7.76], [1.64, 12.53, 8.77], [1.64, 15.76, 8.77], [4.56, 11.72, 9.38], [4.56, 8.48, 9.39], [0.1, 14.15, 10.21], [2.28, 10.1, 10.28], [2.81, 8.09, 10.47], [2.81, 12.12, 10.48], [3.38, 14.15, 10.61], [5.62, 10.1, 10.79], [1.16, 12.55, 11.67], [1.16, 15.74, 11.67], [3.99, 11.7, 12.2], [3.99, 8.51, 12.2], [2.77, 14.14, 13.13], [0.56, 10.1, 13.2], [0.0, 8.08, 13.38], [0.0, 12.12, 13.38], [5.11, 14.14, 13.57], [2.9, 10.1, 13.64], [1.68, 12.55, 14.56], [1.68, 15.74, 14.56], [4.52, 11.7, 15.1], [4.52, 8.51, 15.1], [0.06, 14.14, 16.02], [2.27, 10.1, 16.09], [2.84, 8.08, 16.28], [2.84, 12.12, 16.28], [3.4, 14.14, 16.47], [5.61, 10.1, 16.53], [1.16, 12.55, 17.46], [1.16, 15.74, 17.46], [3.99, 11.7, 17.99], [3.99, 8.51, 17.99], [2.77, 14.14, 18.92], [0.56, 10.1, 18.98], [0.0, 8.08, 19.17], [0.0, 12.12, 19.17], [5.11, 14.14, 19.36], [2.9, 10.1, 19.42], [1.68, 12.55, 20.35], [1.68, 15.74, 20.35], [4.51, 11.68, 20.85], [4.52, 8.47, 20.91], [0.03, 14.08, 21.78], [2.32, 10.08, 21.95], [2.86, 8.06, 22.1], [2.84, 12.11, 22.01], [3.34, 14.16, 22.16], [5.59, 10.12, 22.36], [1.12, 12.43, 23.14], [1.03, 15.82, 23.05], [4.05, 11.76, 23.71], [4.05, 8.45, 23.85], [2.83, 14.11, 24.56], [0.38, 10.14, 24.84], [0.11, 8.04, 24.97], [0.12, 12.25, 24.96], [5.12, 14.15, 24.76], [2.78, 10.27, 25.01], [1.95, 12.4, 25.7], [1.59, 15.76, 25.85], [1.44, 1.39, 44.47], [5.55, 2.91, 44.35], [3.01, 5.27, 44.36], [4.29, 1.39, 42.94], [1.45, 4.08, 42.91], [2.87, 2.73, 41.56], [0.03, 5.43, 41.56], [1.45, 6.77, 40.23], [4.29, 4.08, 40.23], [0.03, 2.73, 38.89], [2.87, 5.42, 38.89], [4.29, 6.77, 37.56], [1.45, 4.07, 37.56], [2.87, 2.73, 36.22], [0.03, 5.42, 36.22], [1.45, 1.38, 34.88], [4.29, 4.07, 34.88], [0.03, 2.73, 33.54], [2.87, 5.42, 33.54], [4.27, 6.78, 32.22], [1.45, 4.08, 32.24], [2.85, 2.77, 30.87], [0.02, 5.4, 30.94], [1.41, 6.77, 29.63], [4.28, 4.12, 29.55], [5.52, 2.7, 28.04], [3.05, 5.71, 28.27], [1.47, 4.25, 27.68], [1.44, 12.17, 44.47], [5.55, 13.69, 44.35], [3.01, 16.04, 44.36], [4.29, 12.16, 42.94], [1.45, 14.86, 42.91], [2.87, 13.51, 41.56], [0.03, 0.04, 41.56], [1.45, 1.38, 40.23], [4.29, 14.85, 40.23], [0.03, 13.5, 38.89], [2.87, 0.03, 38.89], [4.29, 1.38, 37.56], [1.45, 14.85, 37.56], [2.87, 13.5, 36.22], [0.03, 0.03, 36.22], [1.45, 12.16, 34.88], [4.29, 14.85, 34.88], [0.03, 13.5, 33.54], [2.87, 0.03, 33.54], [4.28, 1.38, 32.19], [1.48, 14.83, 32.18], [2.86, 13.47, 30.8], [0.07, 0.04, 30.87], [1.44, 1.43, 29.51], [4.36, 14.82, 29.53], [5.63, 13.42, 28.03], [3.14, 0.26, 28.26], [1.49, 15.05, 27.58], [1.44, 6.78, 44.47], [5.55, 8.3, 44.35], [3.01, 10.65, 44.36], [4.29, 6.78, 42.94], [1.45, 9.47, 42.91], [2.87, 8.12, 41.56], [0.03, 10.82, 41.56], [1.45, 12.16, 40.23], [4.29, 9.47, 40.23], [0.03, 8.12, 38.89], [2.87, 10.81, 38.89], [4.29, 12.16, 37.56], [1.45, 9.46, 37.56], [2.87, 8.12, 36.22], [0.03, 10.81, 36.22], [1.45, 6.77, 34.88], [4.29, 9.46, 34.88], [0.03, 8.12, 33.54], [2.87, 10.81, 33.54], [4.29, 12.15, 32.17], [1.43, 9.49, 32.22], [2.84, 8.14, 30.94], [0.05, 10.81, 30.83], [1.46, 12.11, 29.38], [4.3, 9.4, 29.56], [5.42, 7.83, 28.19], [2.98, 10.71, 28.09], [1.61, 8.93, 27.65]], "relaxed_positions_A": [[3.72, 3.93, 6.73], [3.72, 0.12, 6.73], [2.95, 6.07, 7.45], [0.51, 2.02, 7.37], [5.5, 0.1, 7.67], [5.5, 3.95, 7.67], [5.27, 6.06, 7.75], [2.81, 2.03, 7.76], [1.64, 4.44, 8.77], [1.64, 7.68, 8.77], [4.56, 3.64, 9.38], [4.56, 0.4, 9.39], [0.1, 6.06, 10.21], [2.28, 2.02, 10.28], [2.81, 0.01, 10.47], [2.81, 4.03, 10.48], [3.38, 6.06, 10.61], [5.62, 2.02, 10.79], [1.16, 4.47, 11.67], [1.16, 7.66, 11.67], [3.99, 3.61, 12.2], [3.99, 0.43, 12.2], [2.77, 6.06, 13.13], [0.56, 2.02, 13.2], [0.0, 0.0, 13.38], [0.0, 4.04, 13.38], [5.11, 6.06, 13.57], [2.9, 2.02, 13.64], [1.68, 4.47, 14.56], [1.68, 7.66, 14.56], [4.52, 3.61, 15.1], [4.52, 0.43, 15.1], [0.06, 6.06, 16.02], [2.27, 2.02, 16.09], [2.84, 0.0, 16.28], [2.84, 4.04, 16.28], [3.4, 6.06, 16.47], [5.61, 2.02, 16.53], [1.16, 4.47, 17.46], [1.16, 7.66, 17.46], [3.99, 3.61, 17.99], [3.99, 0.43, 17.99], [2.77, 6.06, 18.92], [0.56, 2.02, 18.98], [0.0, 0.0, 19.17], [0.0, 4.04, 19.17], [5.11, 6.06, 19.36], [2.9, 2.02, 19.42], [1.68, 4.47, 20.35], [1.68, 7.66, 20.35], [4.5, 3.67, 20.9], [4.5, 0.44, 20.86], [0.05, 6.1, 21.81], [2.3, 2.04, 21.83], [2.82, 0.02, 22.02], [2.84, 4.04, 22.12], [3.37, 6.05, 22.35], [5.64, 2.05, 22.23], [1.03, 4.37, 23.12], [1.17, 7.72, 23.29], [3.92, 3.58, 23.91], [3.82, 0.41, 23.87], [2.92, 6.12, 24.87], [0.49, 1.97, 24.64], [5.67, 16.08, 24.7], [0.05, 4.04, 24.82], [5.22, 6.03, 25.04], [2.72, 1.9, 25.35], [1.85, 4.13, 25.83], [2.01, 8.1, 25.97], [3.72, 12.01, 6.73], [3.72, 8.2, 6.73], [2.95, 14.15, 7.45], [0.51, 10.11, 7.37], [5.5, 8.18, 7.67], [5.5, 12.03, 7.67], [5.27, 14.15, 7.75], [2.81, 10.11, 7.76], [1.64, 12.53, 8.77], [1.64, 15.76, 8.77], [4.56, 11.72, 9.38], [4.56, 8.48, 9.39], [0.1, 14.15, 10.21], [2.28, 10.1, 10.28], [2.81, 8.09, 10.47], [2.81, 12.12, 10.48], [3.38, 14.15, 10.61], [5.62, 10.1, 10.79], [1.16, 12.55, 11.67], [1.16, 15.74, 11.67], [3.99, 11.7, 12.2], [3.99, 8.51, 12.2], [2.77, 14.14, 13.13], [0.56, 10.1, 13.2], [0.0, 8.08, 13.38], [0.0, 12.12, 13.38], [5.11, 14.14, 13.57], [2.9, 10.1, 13.64], [1.68, 12.55, 14.56], [1.68, 15.74, 14.56], [4.52, 11.7, 15.1], [4.52, 8.51, 15.1], [0.06, 14.14, 16.02], [2.27, 10.1, 16.09], [2.84, 8.08, 16.28], [2.84, 12.12, 16.28], [3.4, 14.14, 16.47], [5.61, 10.1, 16.53], [1.16, 12.55, 17.46], [1.16, 15.74, 17.46], [3.99, 11.7, 17.99], [3.99, 8.51, 17.99], [2.77, 14.14, 18.92], [0.56, 10.1, 18.98], [0.0, 8.08, 19.17], [0.0, 12.12, 19.17], [5.11, 14.14, 19.36], [2.9, 10.1, 19.42], [1.68, 12.55, 20.35], [1.68, 15.74, 20.35], [4.51, 11.67, 20.85], [4.52, 8.47, 20.91], [0.03, 14.08, 21.81], [2.32, 10.08, 21.95], [2.86, 8.06, 22.11], [2.84, 12.11, 22.01], [3.33, 14.15, 22.14], [5.6, 10.12, 22.38], [1.13, 12.42, 23.15], [1.05, 15.83, 23.06], [4.05, 11.77, 23.71], [4.06, 8.45, 23.85], [2.83, 14.1, 24.54], [0.37, 10.14, 24.86], [0.12, 8.04, 24.99], [0.13, 12.25, 24.99], [5.14, 14.15, 24.69], [2.79, 10.26, 25.03], [1.95, 12.4, 25.72], [1.59, 15.77, 25.84], [1.46, 1.4, 44.51], [5.57, 2.92, 44.4], [3.03, 5.28, 44.4], [4.3, 1.4, 42.98], [1.47, 4.1, 42.95], [2.89, 2.74, 41.6], [0.04, 5.44, 41.61], [1.47, 6.78, 40.27], [4.31, 4.09, 40.28], [0.05, 2.74, 38.94], [2.88, 5.44, 38.94], [4.3, 6.78, 37.6], [1.47, 4.09, 37.6], [2.88, 2.74, 36.26], [0.05, 5.44, 36.26], [1.47, 1.39, 34.92], [4.3, 4.09, 34.92], [0.05, 2.74, 33.58], [2.88, 5.44, 33.58], [4.28, 6.79, 32.27], [1.47, 4.09, 32.28], [2.87, 2.77, 30.91], [0.04, 5.42, 30.97], [1.44, 6.77, 29.66], [4.3, 4.13, 29.59], [5.54, 2.72, 28.08], [3.06, 5.71, 28.28], [1.48, 4.26, 27.69], [1.46, 12.18, 44.51], [5.57, 13.7, 44.4], [3.03, 16.06, 44.4], [4.3, 12.18, 42.98], [1.47, 14.87, 42.95], [2.89, 13.52, 41.6], [0.04, 0.06, 41.61], [1.47, 1.4, 40.27], [4.31, 14.87, 40.28], [0.05, 13.52, 38.94], [2.88, 0.05, 38.94], [4.3, 1.39, 37.6], [1.47, 14.87, 37.6], [2.88, 13.52, 36.26], [0.05, 0.05, 36.26], [1.47, 12.17, 34.92], [4.3, 14.87, 34.92], [0.05, 13.52, 33.58], [2.88, 0.05, 33.58], [4.3, 1.39, 32.23], [1.5, 14.84, 32.23], [2.88, 13.48, 30.84], [0.09, 0.05, 30.9], [1.47, 1.44, 29.54], [4.38, 14.83, 29.56], [5.64, 13.43, 28.05], [3.16, 0.25, 28.26], [1.5, 15.04, 27.58], [1.46, 6.79, 44.51], [5.57, 8.31, 44.4], [3.03, 10.67, 44.4], [4.3, 6.79, 42.98], [1.47, 9.48, 42.95], [2.89, 8.13, 41.6], [0.04, 10.83, 41.61], [1.47, 12.17, 40.27], [4.31, 9.48, 40.28], [0.05, 8.13, 38.94], [2.88, 10.82, 38.94], [4.3, 12.17, 37.6], [1.47, 9.48, 37.6], [2.88, 8.13, 36.26], [0.05, 10.82, 36.26], [1.47, 6.78, 34.92], [4.3, 9.48, 34.92], [0.05, 8.13, 33.58], [2.88, 10.82, 33.58], [4.31, 12.16, 32.21], [1.44, 9.51, 32.26], [2.85, 8.15, 30.97], [0.06, 10.82, 30.85], [1.47, 12.12, 29.42], [4.3, 9.41, 29.58], [5.43, 7.85, 28.2], [2.98, 10.73, 28.1], [1.63, 8.94, 27.66]], "largest_force_eV_per_A": 0.017}, "notes_on_the_results": {"warnings": ["GaP's bare levels, and so the dipole, are those of its partly filled plane, and may be far from a real surface's. So may the line-up, where the crystals hardly bond."]}, "run_times": ["structure search with the learned potential PET-MAD and D3 (224 atoms): 415 s on 16 vCPUs (AMD EPYC).", "r²SCAN+rVV10 potentials and edges of a bulk crystal in our DFT code, 2 runs (2 to 20 atoms): 3 to 11 s each on 16 vCPUs (AMD EPYC).", "HSE06 band edges of a bulk crystal in our DFT code (20 atoms): 10 s on 60 vCPUs (AMD EPYC).", "HSE06 band edges of a bulk crystal in our DFT code (2 atoms): 8 s on 16 vCPUs (Intel Xeon).", "r²SCAN+rVV10 relaxation of a slab in our DFT code, 6 runs (84 to 224 atoms): 110 to 3,626 s each on 16 vCPUs (Intel Xeon).", "r²SCAN+rVV10 single point of a slab in our DFT code, 5 runs (84 to 224 atoms): 49 to 685 s each on 16 vCPUs (Intel Xeon)."]}